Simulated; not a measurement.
{"formula": "Hf6O", "space_group": "P-31m", "property": "orbital make-up of the electronic states", "method": {"name": "r²SCAN, with Löwdin's projections of the states", "program": "our DFT code", "known_error": "In our tests on 61 crystals, our DFT code and VASP agreed within 0.05 eV on a centre and 1 point on a share nine times in ten, but another choice of orbitals often changes a share by 10 to 60% of itself, and typically moves a centre by 0.1 eV, or by 0.3 for an early metal's d and 0.7 for a metal's p."}, "notes": ["Our DFT code projects the states on free atoms' orbitals, made orthogonal by Löwdin's method, and our own script averages over energy, so counts and shares are approximate.", "A shell's centre is the mean energy of the middle 80% of its filled states, over all its element's atoms, and its marks are the means around their 10% and 90% points. Its count includes its share of the bonds, so a formally empty shell has one too.", "What a shell has below the lowest energy that is counted, as in the 2s bands of N, O and F, is left out, so its count can be short.", "Energies are from the Fermi level, and states are counted down to −12 eV. A shell may have gaps between its marks, so its centre is a mean and needn't be a level. Weight in a distant band can pull a mark far out, and the centre too.", "Densities of states are of both spins, and are converged to about 5%, except beside narrow peaks and in dips. Those at the Fermi level are averaged over about 0.1 eV, so beside a steep edge they take in its tail.", "The rest of the states lies in shells that aren't named, such as most elements' outer s, or in no orbital, as between the atoms. Most metals' empty p shells aren't projected on, so their neighbours' counts and shares take in part of that weight.", "These states are calculated without spin–orbit coupling, which would split Hf 5d."], "caution": "The crystal's structure or ground state is in some doubt; see the notes after the results.", "structure": {"cell": {"a": 5.555, "c": 5.096}, "sites": [["Hf", "6k", 0.3325, 0, 0.2569], ["O", "1a", 0, 0, 0]], "relaxed_in": "r²SCAN", "starting_structure": "a guess, made by putting other elements into another crystal's structure, and relaxing or resizing it with learned potentials"}, "values": {"filled_shells": {"Hf 5d": {"electrons_per_atom": 2.9, "centre_eV": -1.72, "lower_mark_eV": -4.5, "upper_mark_eV": -0.5}, "O 2p": {"electrons_per_atom": 4.8, "centre_eV": -7.4, "lower_mark_eV": -7.7, "upper_mark_eV": -4.9}}, "states_at_the_fermi_level_per_eV_per_atom": 0.43, "mean_states_per_eV_per_atom_in_ranges_from_the_fermi_level": {"−1.5 to 0 eV": 0.88, "−0.3 to 0 eV": 0.61, "0 to 0.3 eV": 0.42, "0 to 1.5 eV": 0.9}, "shares_at_the_fermi_level_percent": {"Hf 5d": 91, "O 2p": 1, "the rest": 8}, "states_at_the_fermi_level_per_eV_per_atom_of_its_element": {"Hf 5d": 0.46, "O 2p": 0.021}}, "ground_state": {"method": "r²SCAN", "program": "our DFT code", "energy_above_hull_meV_per_atom": 10, "magnetic_order": "none"}, "notes_on_the_results": {"notes": ["Within 1.5 eV of the Fermi level the density of states, per eV and atom and averaged over about 0.1 eV, is highest (1.47) at +1.35 eV. Within 1.5 eV of the Fermi level it is lowest (0.41) at +0.15 eV.", "The remaining notes are on the crystal's structure and ground state.", "The crystal lies 10 meV per atom above another structure of this formula, one built by analogy with a form of Ti₆O, in space group P-31c."]}, "run_times": {"this_property": ["Our DFT code, r²SCAN single point with density of states (7 atoms, 448 k-points, 2,548-point k-mesh for the density of states): 18 s on 16 vCPUs (AMD EPYC)."]}}